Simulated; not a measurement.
{"series": "On a face-centred cubic metal's (111) face with an adatom, a metal atom takes 3 acac", "what_changes": "the metal", "about": "These values are gathered from the members' own records, and the series may have further members that aren't given here. A pair of members is compared in the methods that have both. The methods disagree on it if two put it in opposite orders, each by more than any stated margin, and it's otherwise too close to tell if one is within that margin. Signs are counted likewise. A percentage is null where the mean size is within the margin. Agreement between methods doesn't show that they're right.", "quantities": [{"quantity": "the energy to take up the last ligand from its acid, in eV", "methods_and_checks": ["A model of a step in thermal atomic layer etching. Materials and reagents are varied systematically, so this pair needn't be a known or workable etch. Each value is the energy of its equation's right side less the left, so a large positive one is a very unfavourable step. What isn't in square brackets is a gas. Each gas is the one written molecule, though some would condense or form dimers, as those of Al and Ga do strongly. Plane-wave PAW DFT, with no zero-point terms. Learned potentials proposed the structures, r²SCAN+rVV10 converged them, and any other method is a single point on those. RPBE has no dispersion term, so can put a state that dispersion binds, as it does a large adsorbed molecule, far too high. This sort of step hasn't been checked against measurements on surfaces."], "members": [{"member": "Ir", "note": "[Ir with 2 acac] + Hacac → [Ir with 3 acac] + 0.5 H₂. A ligand's carbon atoms bond to the terrace. acac is acetylacetonate.", "r²SCAN+rVV10": -1.13, "rev-vdW-DF2": -0.75, "RPBE": 1.8}, {"member": "Rh", "note": "[Rh with 2 acac] + Hacac → [Rh with 3 acac] + 0.5 H₂. A ligand's carbon atoms bond to the terrace. acac is acetylacetonate. By a learned potential, the surface with 3 acac on its Rh atom is metastable by about 0.3 eV. Its own record lists a doubt.", "r²SCAN+rVV10": -0.97, "rev-vdW-DF2": -0.57, "RPBE": 1.3}], "agreement": {"margin": 0.03, "all methods but RPBE": {"on_each_member's_sign": {"agree": 2, "disagree": 0}, "on_each_pair's_order": {"agree": 1, "disagree": 0}}, "all methods": {"on_each_member's_sign": {"agree": 0, "disagree": 2}, "on_each_pair's_order": {"agree": 0, "disagree": 1}}, "rev-vdW-DF2 against r²SCAN+rVV10": {"on_each_member's_sign": {"agree": 2, "disagree": 0}, "on_each_pair's_order": {"agree": 1, "disagree": 0}, "mean_difference": 0.39, "mean_absolute_difference_as_percent_of_the_mean_size": 37.1, "mean_absolute_difference_in_changes_between_members_as_percent_of_their_mean_size": 12.5}, "RPBE against r²SCAN+rVV10": {"on_each_member's_sign": {"agree": 0, "disagree": 2}, "on_each_pair's_order": {"agree": 0, "disagree": 1}, "mean_difference": 2.6, "mean_absolute_difference_as_percent_of_the_mean_size": 247.6, "mean_absolute_difference_in_changes_between_members_as_percent_of_their_mean_size": 412.5}}}, {"quantity": "the energy for the atom to leave with its ligands, in eV", "methods_and_checks": ["A model of a step in thermal atomic layer etching. Materials and reagents are varied systematically, so this pair needn't be a known or workable etch. Each value is the energy of its equation's right side less the left, so a large positive one is a very unfavourable step. What isn't in square brackets is a gas. Each gas is the one written molecule, though some would condense or form dimers, as those of Al and Ga do strongly. Plane-wave PAW DFT, with no zero-point terms. Learned potentials proposed the structures, r²SCAN+rVV10 converged them, and any other method is a single point on those. RPBE has no dispersion term, so can put a state that dispersion binds, as it does a large adsorbed molecule, far too high. This sort of step hasn't been checked against measurements on surfaces."], "members": [{"member": "Ir", "note": "[Ir with 3 acac] → [flat surface] + Ir(acac)₃. A ligand's carbon atoms bond to the terrace.", "r²SCAN+rVV10": 3.91, "rev-vdW-DF2": 3.03, "RPBE": -1.78}, {"member": "Rh", "note": "[Rh with 3 acac] → [flat surface] + Rh(acac)₃. A ligand's carbon atoms bond to the terrace. By a learned potential, the surface with 3 acac on its Rh atom is metastable by about 0.3 eV. Its own record lists a doubt.", "r²SCAN+rVV10": 4.07, "rev-vdW-DF2": 3.03, "RPBE": -1.93}], "agreement": {"margin": 0.03, "all methods but RPBE": {"on_each_member's_sign": {"agree": 2, "disagree": 0}, "on_each_pair's_order": {"agree": 0, "disagree": 0, "too_close_to_tell": 1}}, "all methods": {"on_each_member's_sign": {"agree": 0, "disagree": 2}, "on_each_pair's_order": {"agree": 0, "disagree": 1}}, "rev-vdW-DF2 against r²SCAN+rVV10": {"on_each_member's_sign": {"agree": 2, "disagree": 0}, "on_each_pair's_order": {"agree": 0, "disagree": 0, "too_close_to_tell": 1}, "mean_difference": -0.96, "mean_absolute_difference_as_percent_of_the_mean_size": 24.1, "mean_absolute_difference_in_changes_between_members_as_percent_of_their_mean_size": 100.0}, "RPBE against r²SCAN+rVV10": {"on_each_member's_sign": {"agree": 0, "disagree": 2}, "on_each_pair's_order": {"agree": 0, "disagree": 1}, "mean_difference": -5.85, "mean_absolute_difference_as_percent_of_the_mean_size": 146.5, "mean_absolute_difference_in_changes_between_members_as_percent_of_their_mean_size": 193.7}}}, {"quantity": "the energy of the whole removal from this site, in eV", "methods_and_checks": ["A model of a step in thermal atomic layer etching. Materials and reagents are varied systematically, so this pair needn't be a known or workable etch. Each value is the energy of its equation's right side less the left, so a large positive one is a very unfavourable step. What isn't in square brackets is a gas. Each gas is the one written molecule, though some would condense or form dimers, as those of Al and Ga do strongly. Plane-wave PAW DFT, with no zero-point terms. Learned potentials proposed the structures, r²SCAN+rVV10 converged them, and any other method is a single point on those. RPBE has no dispersion term, so can put a state that dispersion binds, as it does a large adsorbed molecule, far too high. This sort of step hasn't been checked against measurements on surfaces."], "members": [{"member": "Ir", "note": "[surface] + 3 Hacac → [flat surface] + Ir(acac)₃ + 1.5 H₂.", "r²SCAN+rVV10": -0.87, "rev-vdW-DF2": -0.61, "RPBE": 0.08}, {"member": "Rh", "note": "[surface] + 3 Hacac → [flat surface] + Rh(acac)₃ + 1.5 H₂. Its own record lists a doubt.", "r²SCAN+rVV10": -1.01, "rev-vdW-DF2": -0.8, "RPBE": 0.01}], "agreement": {"margin": 0.03, "all methods but RPBE": {"on_each_member's_sign": {"agree": 2, "disagree": 0}, "on_each_pair's_order": {"agree": 1, "disagree": 0}}, "all methods": {"on_each_member's_sign": {"agree": 0, "disagree": 1, "too_close_to_tell": 1}, "on_each_pair's_order": {"agree": 1, "disagree": 0}}, "rev-vdW-DF2 against r²SCAN+rVV10": {"on_each_member's_sign": {"agree": 2, "disagree": 0}, "on_each_pair's_order": {"agree": 1, "disagree": 0}, "mean_difference": 0.235, "mean_absolute_difference_as_percent_of_the_mean_size": 25.0, "mean_absolute_difference_in_changes_between_members_as_percent_of_their_mean_size": 35.7}, "RPBE against r²SCAN+rVV10": {"on_each_member's_sign": {"agree": 0, "disagree": 1, "too_close_to_tell": 1}, "on_each_pair's_order": {"agree": 1, "disagree": 0}, "mean_difference": 0.985, "mean_absolute_difference_as_percent_of_the_mean_size": 104.8, "mean_absolute_difference_in_changes_between_members_as_percent_of_their_mean_size": 50.0}}}, {"quantity": "the energy of the whole removal from the bulk crystal, in eV", "methods_and_checks": ["A model of a step in thermal atomic layer etching. Materials and reagents are varied systematically, so this pair needn't be a known or workable etch. Each value is the energy of its equation's right side less the left, so a large positive one is a very unfavourable step. What isn't in square brackets is a gas. Each gas is the one written molecule, though some would condense or form dimers, as those of Al and Ga do strongly. Plane-wave PAW DFT, with no zero-point terms. Learned potentials proposed the structures, r²SCAN+rVV10 converged them, and any other method is a single point on those. RPBE has no dispersion term, so can put a state that dispersion binds, as it does a large adsorbed molecule, far too high. This sort of step hasn't been checked against measurements on surfaces."], "members": [{"member": "Ir", "note": "[Ir's share of the crystal] + 3 Hacac → Ir(acac)₃ + 1.5 H₂.", "r²SCAN+rVV10": 1.27, "rev-vdW-DF2": 1.38, "RPBE": 1.87}, {"member": "Rh", "note": "[Rh's share of the crystal] + 3 Hacac → Rh(acac)₃ + 1.5 H₂. Its own record lists a doubt.", "r²SCAN+rVV10": 0.58, "rev-vdW-DF2": 0.82, "RPBE": 1.31}], "agreement": {"margin": 0.03, "all methods but RPBE": {"on_each_member's_sign": {"agree": 2, "disagree": 0}, "on_each_pair's_order": {"agree": 1, "disagree": 0}}, "all methods": {"on_each_member's_sign": {"agree": 2, "disagree": 0}, "on_each_pair's_order": {"agree": 1, "disagree": 0}}, "rev-vdW-DF2 against r²SCAN+rVV10": {"on_each_member's_sign": {"agree": 2, "disagree": 0}, "on_each_pair's_order": {"agree": 1, "disagree": 0}, "mean_difference": 0.175, "mean_absolute_difference_as_percent_of_the_mean_size": 18.9, "mean_absolute_difference_in_changes_between_members_as_percent_of_their_mean_size": 18.8}, "RPBE against r²SCAN+rVV10": {"on_each_member's_sign": {"agree": 2, "disagree": 0}, "on_each_pair's_order": {"agree": 1, "disagree": 0}, "mean_difference": 0.665, "mean_absolute_difference_as_percent_of_the_mean_size": 71.9, "mean_absolute_difference_in_changes_between_members_as_percent_of_their_mean_size": 18.8}}}]}